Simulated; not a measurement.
{"formula": "Rb3In3SnO8", "space_group": "R-3m", "property": "Bader charges", "method": {"name": "r²SCAN, with Bader's analysis of the density", "program": "our DFT code", "known_error": "In our tests on over 100 crystals, our DFT code's and VASP's mean charges of an element differed by 0.01 e in the median, and by about 0.3 e at most, in perchlorates, where our DFT code's match a calculation with all the electrons."}, "notes": ["A Bader charge is not an oxidation state: in a salt it's usually smaller, and in an alloy it also counts how the atoms share the space.", "Our own script averages the atoms' charges, and gives any maximum of the density on a bond between two like atoms of a non-metal or metalloid to those atoms.", "The values leave out spin–orbit coupling.", "The remaining notes are on the crystal's structure and ground state.", "The gap in r²SCAN is typically 20 to 30% too narrow, by our tests."], "structure": {"cell": {"a": 6.56, "c": 19.626}, "sites": [["Rb", "9d", 0.5, 0, 0.5], ["In", "9e", 0.5, 0, 0], ["Sn", "3a", 0, 0, 0], ["O", "6c", 0, 0, 0.2773], ["O", "18h", 0.1585, 0.8415, 0.0557]], "relaxed_in": "r²SCAN", "starting_structure": "a guess, made by putting other elements into another crystal's structure, and relaxing or resizing it with learned potentials"}, "values": {"mean_charges_e": {"Rb": 0.85, "In": 1.9, "Sn": 2.45, "O": -1.33}, "mean_basin_volumes_Å3": {"Rb": 22.9, "In": 12.4, "Sn": 10.4, "O": 15.1}}, "ground_state": {"method": "r²SCAN", "program": "our DFT code", "energy_above_hull_meV_per_atom": 1, "magnetic_order": "none"}, "notes_on_the_results": {"notes": ["The basins leave out 3% of the cell, where the density is under 0.001 electrons per bohr³."]}, "run_times": {"this_property": ["Our DFT code, r²SCAN single point with Bader charges (15 atoms, 196 k-points): 26 s on 4 vCPUs (Intel Xeon)."]}}